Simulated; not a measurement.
{"series": "Paramagnetic pairs with Na on a site of Zn in wurtzite ZnO, at the charge 0", "what_changes": "its partner (a small v is a vacancy)", "about": "These values are gathered from the members' own records, and the series may have further members that aren't given here. A pair of members is compared in the methods that have both. The methods disagree on it if two put it in opposite orders, each by more than any stated margin, and it's otherwise too close to tell if one is within that margin. Signs are counted likewise. A percentage is null where the mean size is within the margin. Agreement between methods doesn't show that they're right.", "quantities": [{"quantity": "the principal hyperfine coupling of ¹⁷O, for the shell and along the axis where it's largest in HSE06, in MHz", "methods_and_checks": ["These are calculated by DFT in VASP, in HSE06, a dielectric-dependent PBE0, r²SCAN and PBEsol, all at HSE06's static structure, with no spin–orbit coupling. Even in the hybrids, a small isotropic part can be off by tens of per cent or more for that reason, as each record's tests on radicals show. Each cell has one k-point. For the same spin density a coupling goes as 1/S. Against measured couplings, HSE06's median error in size was 7% for nuclei other than transition-metal guests' own, which passed our check, and 39% for those, which missed it: d³ and d⁵ ions were too small, and the d⁷ and d⁸ ions of Co, Ni and Cu too large."], "members": [{"member": "Ag_Zn, S = 1", "HSE06": -88.4, "DD-PBE0": -86.1, "r²SCAN": -82.5, "PBEsol": -54.5}, {"member": "Cu_Zn, S = 1", "note": "the PAW file's error in its metal's a is large", "HSE06": -62.7, "DD-PBE0": -61.3, "r²SCAN": -58.8, "PBEsol": -41.8}, {"member": "S_O, S = 1/2", "note": "never the lowest charge", "HSE06": -25.8, "DD-PBE0": -25.5, "r²SCAN": -23.9}, {"member": "v_O, S = 1/2", "note": "never the lowest charge", "HSE06": -34.2, "DD-PBE0": -34.2, "r²SCAN": -33.4, "PBEsol": -30.5}]}, {"quantity": "the principal hyperfine coupling of ⁶⁷Zn, for the shell and along the axis where it's largest in HSE06, in MHz", "methods_and_checks": ["These are calculated by DFT in VASP, in HSE06, a dielectric-dependent PBE0, r²SCAN and PBEsol, all at HSE06's static structure, with no spin–orbit coupling. Even in the hybrids, a small isotropic part can be off by tens of per cent or more for that reason, as each record's tests on radicals show. Each cell has one k-point. For the same spin density a coupling goes as 1/S. Against measured couplings, HSE06's median error in size was 7% for nuclei other than transition-metal guests' own, which passed our check, and 39% for those, which missed it: d³ and d⁵ ions were too small, and the d⁷ and d⁸ ions of Co, Ni and Cu too large."], "members": [{"member": "Ag_Zn, S = 1", "HSE06": -7.18, "DD-PBE0": -7.16, "r²SCAN": -7.45, "PBEsol": -5.71}, {"member": "Cu_Zn, S = 1", "note": "the PAW file's error in its metal's a is large", "HSE06": -4.76, "DD-PBE0": -4.76, "r²SCAN": -5.56, "PBEsol": -4.76}, {"member": "S_O, S = 1/2", "note": "never the lowest charge", "HSE06": -15.3, "DD-PBE0": -15.2, "r²SCAN": -13.6}, {"member": "v_O, S = 1/2", "note": "never the lowest charge", "HSE06": 122.0, "DD-PBE0": 121.0, "r²SCAN": 120.0, "PBEsol": 109.0}]}]}